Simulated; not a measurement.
{"material": "P6₃/m AcBr₃(11-20) on I4/mmm Ca₄As₂O(001)", "family": "junctions of semiconductors and insulators", "design": {"substrate": "Ca4As2O", "film": "AcBr3", "fit": 1}, "method": "One abrupt interface between two stoichiometric slabs in vacuum, at 0 K, with the film strained to the substrate. Indices are on the axes of each space group's standard setting. Each crystal was relaxed beforehand in r²SCAN+rVV10 in VASP. The learned potential PET-MAD ranked its faces and endings, and with D3 chose the arrangement, and but for magnetic metals and some other magnets set the film's thinning and inner displacements and each slab's far face, which DFT holds as they are. r²SCAN+rVV10 in our DFT code (PAW, 480 eV, dipole correction) relaxed up to 6 Å on each side of the interface, and the same atoms of each slab alone, for up to three pairs of endings. The values are those of the pair with the highest work of separation less the cost of its two cuts, which is the potential's less what the bare slabs gain in DFT. Band edges are those of the unstrained bulk crystals in HSE06, plus any spin–orbit shift from r²SCAN in VASP, lined up by the atoms' potentials in each slab's middle, and followed to the interface along any field there.", "check_against_measurements": {"summary": "The valence offsets were compared with published measurements on 103 pairs, whatever face was measured, and the conduction offsets on 40, many of them derived from measured gaps. They were 0.91 and 0.93 eV off (root mean square). Half of the valence offsets were within 0.38 eV, but 19 missed by over 1 eV, and the worst by 3.9 eV. Sorted afterwards, those with a face that is said to be made neutral by a partly filled plane, or with a warning of a field, did no better than predicting no change, and those with a gap of over 6 eV were about 1.2 eV off. The work and the dipole are unchecked. About a fifth of the library was added after this comparison: most of its magnets, ordered alloys and semimetals, every crystal of over 24 atoms, and those with Pr, Nd or a noble gas.", "properties": {"valence offset": {"bar": "missed, with a mean error in a change of 0.92 eV, against a bar of 0.35 and 1.76 for predicting no change", "least_change_taken_as_resolved": "0.95 eV"}, "conduction offset": {"bar": "missed, with a mean error in a change of 0.70 eV, against a bar of 0.35 and 1.42 for predicting no change", "least_change_taken_as_resolved": "0.95 eV"}}}, "known_limit": "Our DFT code often warns that a k-mesh, which is shifted off Γ, lacks the crystal's symmetry. For 107 bulk crystals with that warning, the HSE06 gaps were within 0.1 eV of VASP's. Its effect on the slabs is untested.", "warnings": ["Nothing tests how far the two crystals would react in time, or whether this interface could be grown. Other faces, endings or oxygen contents can give very different values."], "caution": "Some of these results are doubtful; see the notes after them.", "substrate": {"formula": "Ca4As2O", "space_group": "I4/mmm", "lattice_lengths_A": [4.53, 4.53, 15.358], "face": "(001)", "cells_in_the_ending": 1, "outer_planes_before_relaxing": "Ca, As at 0.5 Å, Ca₂O at 2.6 Å", "on_the_relaxed_bare_face": "each element's outermost atom lies at a depth of 0.0 Å for Ca, 0.4 Å for As and 2.5 Å for O", "hse06_gap_eV": 1.86, "r2scan_rvv10_gap_without_spin_orbit_coupling_eV": 1.55, "spin_orbit_coupling_included": true, "bare_ionisation_energy_eV": 3.9, "bare_electron_affinity_eV": 2.05}, "film": {"formula": "AcBr3", "space_group": "P6_3/m", "lattice_lengths_A": [8.083, 8.083, 4.706], "face": "(11-20)", "cells_in_the_ending": 1, "outer_planes_before_relaxing": "Br, Br at 0.9 Å, Br at 1.3 Å, Ac₂ at 2.2 Å (the cut goes through a plane of Br₂, and leaves it partly filled, with Br)", "on_the_relaxed_bare_face": "each element's outermost atom lies at a depth of 0.0 Å for Br and 2.1 Å for Ac", "note": "The lattice lengths are the unstrained crystal's, and the bare levels the strained film's.", "hse06_gap_eV": 4.93, "r2scan_rvv10_gap_without_spin_orbit_coupling_eV": 4.54, "spin_orbit_coupling_included": true, "bare_ionisation_energy_eV": 7.71, "bare_electron_affinity_eV": 2.78}, "fit": "1 cell of AcBr₃(11-20) on 3 of Ca₄As₂O(001), with [0001] along [010], in 61.6 Å² and 103 atoms; the film is strained by −2.9% and −3.7% in the plane and +4.0% along its normal", "values": {"valence_offset_eV": -3.28, "conduction_offset_eV": -0.21, "work_of_separation_J_per_m2": 0.24, "shortest_distance_across_A": 2.93, "interface_dipole_eV": 0.53, "alignment": "staggered (type II), with the lower conduction edge in AcBr₃ and the higher valence edge in Ca₄As₂O"}, "standard_errors": {}, "definitions": {"valence_offset_eV": "The film's valence edge less the substrate's.", "conduction_offset_eV": "The film's conduction edge less the substrate's.", "work_of_separation_J_per_m2": "The energy to part the interface into two relaxed slabs, with the film still strained.", "shortest_distance_across_A": "The shortest distance between an atom of the substrate and one of the film.", "interface_dipole_eV": "How far joining raises the film's levels against the substrate's, from where a common vacuum level puts them."}, "search": ["the learned potential PET-MAD, with D3's dispersion, relaxed 32 placings, and has a work of separation of 0.47 J/m² for this one", "Ca₄As₂O ends, before relaxing and in one cell of its face, in Ca, As at 0.5 Å, Ca₂O at 2.6 Å", "AcBr₃ ends, before relaxing and in one cell of its face, in Br, Br at 0.9 Å, Br at 1.3 Å, Ac₂ at 2.2 Å (the cut goes through a plane of Br₂, and leaves it partly filled, with Br)"], "other_endings": [], "bonding": "shortest distance across 2.93 Å (Br–Ca, the film's atom first); contacts within 1.17 times their covalent radii and 0.7 Å of both atoms' shortest: Br–Ca 4.9 per nm² at 2.93–3.06 Å", "structure": {"cell_A": [[4.53, 0.0, 0.0], [0.0, 13.591, 0.0], [0.0, 0.0, 57.6]], "symbols": "Ca As Ca Ca O As Ca Ca As Ca Ca O As Ca Ca As Ca Ca O As Ca Ca As Ca Ca O As Ca Ca As Ca Ca O As Ca Ca As Ca Ca O As Ca Ca As Ca Ca O As Ca Ca As Ca Ca O As Ca Ca As Ca Ca O As Ca Br Br Br Ac Ac Br Br Br Br Br Br Ac Ac Br Br Br Br Br Br Ac Ac Br Br Br Br Br Br Ac Ac Br Br Br Br Br Br Ac Ac Br Br Br", "substrate_atoms": 63, "positions_from_the_learned_potential_A": [[0.0, 0.0, 7.07], [2.26, 2.26, 7.47], [2.26, 0.0, 9.58], [4.53, 2.27, 9.59], [4.53, 13.59, 9.54], [2.27, 2.27, 11.68], [0.0, 0.0, 12.21], [2.27, 2.27, 14.63], [0.0, 0.0, 15.16], [0.0, 2.27, 17.26], [2.27, 0.0, 17.26], [2.27, 2.27, 17.26], [4.53, 4.53, 19.36], [2.27, 2.27, 19.89], [0.0, 0.0, 22.31], [2.27, 2.27, 22.84], [2.29, 0.01, 25.0], [0.0, 2.26, 24.97], [0.02, 13.58, 25.01], [2.27, 2.27, 27.08], [4.52, 4.56, 27.48], [0.0, 4.53, 7.07], [2.26, 6.79, 7.47], [2.26, 4.53, 9.58], [4.53, 6.8, 9.59], [4.53, 4.53, 9.54], [2.27, 6.8, 11.68], [0.0, 4.53, 12.21], [2.27, 6.8, 14.63], [0.0, 4.53, 15.16], [0.0, 6.8, 17.26], [2.27, 4.53, 17.26], [2.27, 6.8, 17.26], [4.53, 9.06, 19.36], [2.27, 6.8, 19.89], [0.0, 4.53, 22.31], [2.27, 6.8, 22.84], [2.26, 4.52, 24.93], [4.51, 6.79, 24.87], [4.52, 4.52, 24.93], [2.19, 6.83, 26.87], [4.53, 8.94, 27.42], [0.0, 9.06, 7.07], [2.26, 11.32, 7.47], [2.26, 9.06, 9.58], [4.53, 11.33, 9.59], [4.53, 9.06, 9.54], [2.27, 11.33, 11.68], [0.0, 9.06, 12.21], [2.27, 11.33, 14.63], [0.0, 9.06, 15.16], [0.0, 11.33, 17.26], [2.27, 9.06, 17.26], [2.27, 11.33, 17.26], [4.53, 13.59, 19.36], [2.27, 11.33, 19.89], [0.0, 9.06, 22.31], [2.27, 11.33, 22.84], [2.26, 9.07, 24.91], [0.02, 11.33, 25.01], [4.53, 9.08, 24.93], [2.37, 11.3, 27.24], [0.05, 0.04, 27.62], [0.62, 10.65, 50.53], [2.89, 7.64, 49.85], [2.9, 4.08, 49.47], [0.62, 5.92, 48.35], [2.88, 10.52, 48.39], [0.62, 12.6, 47.55], [0.62, 8.84, 47.05], [0.63, 3.39, 46.45], [2.89, 6.33, 46.17], [2.89, 0.83, 45.57], [2.9, 10.7, 45.12], [0.63, 12.71, 44.25], [2.89, 3.76, 44.26], [0.62, 5.76, 43.35], [0.63, 2.05, 42.94], [0.63, 10.18, 42.27], [2.89, 13.08, 42.03], [2.89, 7.62, 41.37], [2.89, 3.92, 40.97], [0.63, 5.91, 40.05], [2.89, 10.56, 40.06], [0.62, 12.55, 39.14], [0.63, 8.84, 38.74], [0.63, 3.38, 38.07], [2.89, 6.29, 37.83], [2.89, 0.83, 37.17], [2.89, 10.71, 36.76], [0.63, 12.71, 35.85], [2.89, 3.76, 35.86], [0.65, 5.89, 35.12], [0.63, 2.08, 34.56], [0.6, 10.5, 33.43], [2.87, 13.21, 33.6], [2.95, 7.91, 32.96], [2.94, 3.93, 32.73], [0.75, 6.04, 32.03], [2.78, 11.02, 31.22], [0.48, 13.08, 30.51], [0.57, 8.95, 30.27], [3.19, 5.66, 29.89]], "relaxed_positions_A": [[0.0, 0.0, 7.07], [2.26, 2.26, 7.47], [2.26, 0.0, 9.58], [4.53, 2.27, 9.59], [4.53, 13.59, 9.54], [2.27, 2.27, 11.68], [0.0, 0.0, 12.21], [2.27, 2.27, 14.63], [0.0, 0.0, 15.16], [0.0, 2.27, 17.26], [2.27, 0.0, 17.26], [2.27, 2.27, 17.26], [4.53, 4.53, 19.36], [2.27, 2.27, 19.89], [0.0, 0.0, 22.31], [2.27, 2.27, 22.84], [2.28, 0.02, 25.02], [0.0, 2.26, 24.96], [0.02, 13.58, 25.08], [2.26, 2.29, 27.08], [4.5, 4.54, 27.42], [0.0, 4.53, 7.07], [2.26, 6.79, 7.47], [2.26, 4.53, 9.58], [4.53, 6.8, 9.59], [4.53, 4.53, 9.54], [2.27, 6.8, 11.68], [0.0, 4.53, 12.21], [2.27, 6.8, 14.63], [0.0, 4.53, 15.16], [0.0, 6.8, 17.26], [2.27, 4.53, 17.26], [2.27, 6.8, 17.26], [4.53, 9.06, 19.36], [2.27, 6.8, 19.89], [0.0, 4.53, 22.31], [2.27, 6.8, 22.84], [2.25, 4.53, 24.92], [4.51, 6.79, 24.88], [4.52, 4.52, 24.95], [2.19, 6.83, 26.88], [4.53, 8.93, 27.41], [0.0, 9.06, 7.07], [2.26, 11.32, 7.47], [2.26, 9.06, 9.58], [4.53, 11.33, 9.59], [4.53, 9.06, 9.54], [2.27, 11.33, 11.68], [0.0, 9.06, 12.21], [2.27, 11.33, 14.63], [0.0, 9.06, 15.16], [0.0, 11.33, 17.26], [2.27, 9.06, 17.26], [2.27, 11.33, 17.26], [4.53, 13.59, 19.36], [2.27, 11.33, 19.89], [0.0, 9.06, 22.31], [2.27, 11.33, 22.84], [2.26, 9.05, 24.91], [0.01, 11.33, 25.03], [4.53, 9.08, 24.95], [2.37, 11.29, 27.3], [0.05, 0.07, 27.6], [0.63, 10.64, 50.59], [2.9, 7.63, 49.9], [2.91, 4.07, 49.53], [0.64, 5.91, 48.41], [2.89, 10.51, 48.45], [0.63, 12.59, 47.61], [0.64, 8.82, 47.11], [0.64, 3.38, 46.51], [2.91, 6.31, 46.23], [2.91, 0.82, 45.63], [2.91, 10.69, 45.17], [0.64, 12.69, 44.31], [2.9, 3.75, 44.31], [0.64, 5.74, 43.4], [0.64, 2.03, 42.99], [0.64, 10.16, 42.32], [2.9, 13.07, 42.09], [2.9, 7.61, 41.43], [2.9, 3.9, 41.02], [0.64, 5.9, 40.1], [2.9, 10.54, 40.11], [0.64, 12.54, 39.2], [0.64, 8.83, 38.79], [0.64, 3.37, 38.12], [2.9, 6.27, 37.89], [2.9, 0.81, 37.22], [2.9, 10.7, 36.82], [0.64, 12.69, 35.9], [2.9, 3.75, 35.91], [0.65, 5.83, 35.13], [0.64, 2.05, 34.65], [0.6, 10.53, 33.47], [2.87, 13.16, 33.68], [2.95, 7.9, 33.01], [2.95, 3.94, 32.8], [0.76, 6.05, 32.01], [2.77, 11.01, 31.2], [0.47, 13.06, 30.57], [0.55, 8.94, 30.28], [3.16, 5.66, 29.93]], "largest_force_eV_per_A": 0.06}, "notes_on_the_results": {"warnings": ["AcBr₃'s bare levels, and so the dipole, are those of its partly filled plane, and may be far from a real surface's. So may the line-up, where the crystals hardly bond."]}, "run_times": ["structure search with the learned potential PET-MAD and D3 (103 atoms): 127 s on 16 vCPUs (AMD EPYC).", "r²SCAN+rVV10 potentials and edges of a bulk crystal in our DFT code (7 atoms): 5 s on 16 vCPUs (AMD EPYC).", "HSE06 band edges of a bulk crystal in our DFT code (7 atoms): 9 s on 16 vCPUs (AMD EPYC).", "r²SCAN+rVV10 potentials and edges of a bulk crystal in our DFT code (8 atoms): 7 s on 16 vCPUs (Intel Xeon).", "HSE06 band edges of a bulk crystal in our DFT code (8 atoms): 58 s on 16 vCPUs (AMD EPYC).", "r²SCAN+rVV10 relaxation of a slab in our DFT code, 2 runs (40 to 103 atoms): 178 to 2,351 s each on 16 vCPUs (AMD EPYC).", "r²SCAN+rVV10 single point of a slab in our DFT code, 2 runs (40 to 103 atoms): 84 to 744 s each on 16 vCPUs (AMD EPYC).", "r²SCAN+rVV10 relaxation of a slab in our DFT code (63 atoms): 44 s on 16 vCPUs (AMD EPYC).", "r²SCAN+rVV10 single point of a slab in our DFT code (63 atoms): 63 s on 16 vCPUs (AMD EPYC)."]}